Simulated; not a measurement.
{"formula": "AcRhF7", "space_group": "P2_1", "property": "Bader charges", "method": {"name": "r²SCAN, with Bader's analysis of the density", "program": "our DFT code", "known_error": "In our tests on over 100 crystals, our DFT code's and VASP's mean charges of an element differed by 0.01 e in the median, and by about 0.3 e at most, in perchlorates, where our DFT code's match a calculation with all the electrons."}, "notes": ["Sites are numbered by element in the order of the structure's list, and are given only where an element's atoms differ by 0.05 e or more.", "A Bader charge is not an oxidation state: in a salt it's usually smaller, and in an alloy it also counts how the atoms share the space.", "Our own script averages the atoms' charges, and gives any maximum of the density on a bond between two like atoms of a non-metal or metalloid to those atoms.", "The values leave out spin–orbit coupling.", "The remaining notes are on the crystal's structure and ground state.", "The magnetic orders were compared without spin–orbit coupling, which is strong on Rh, and can change which is lowest.", "r²SCAN can choose the wrong magnetic order, or give one to a crystal that really has none."], "caution": "The crystal's structure or ground state is in some doubt; see the notes after the results.", "values": {"mean_charges_e": {"Rh": 2.08, "Ac": 2.55, "F": -0.66}, "charges_of_unlike_sites_e": {"F1": -0.61, "F2": -0.62, "F3": -0.67, "F4": -0.66, "F5": -0.62, "F6": -0.83, "F7": -0.61}, "mean_basin_volumes_Å3": {"Rh": 10.5, "Ac": 20.9, "F": 14.9}}, "structure": {"cell": {"a": 6.766, "b": 5.133, "c": 8.435, "beta": 102.51}, "sites": [["Rh", "2a", 0.1985, 0, 0.2843], ["Ac", "2a", 0.3319, 1.008, 0.8187], ["F", "2a", -0.0215, 0.2135, 0.721], ["F", "2a", 0.0338, 0.7118, 0.732], ["F", "2a", 0.1584, -0.0114, 0.0484], ["F", "2a", 0.2378, 1.0094, 0.5196], ["F", "2a", 0.3736, 0.2879, 0.2852], ["F", "2a", 0.398, 0.5055, 0.9297], ["F", "2a", 0.428, 0.7836, 0.3064]], "relaxed_in": "r²SCAN", "starting_structure": "a guess, made by putting other elements into another crystal's structure, and relaxing or resizing it with learned potentials"}, "ground_state": {"method": "r²SCAN", "program": "our DFT code", "energy_above_hull_meV_per_atom": 0, "magnetic_order": "antiferromagnetic"}, "notes_on_the_results": {"notes": ["The basins leave out 5% of the cell, where the density is under 0.001 electrons per bohr³.", "The remaining notes are on the crystal's structure and ground state.", "The crystal's relaxation moved far from the starting structure.", "Without a U, the gap in r²SCAN of a compound with moments on an open d shell can be several times too narrow."]}, "run_times": {"this_property": ["Our DFT code, r²SCAN single point with Bader charges (36 atoms, 72 k-points, spin-polarised): 12 min on 16 vCPUs (Intel Xeon)."]}}